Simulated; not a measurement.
{"series": "Wet etching of GeH₂(GeH₃)–GeH₃ by HO₂⁻, as an oxidant", "what_changes": "the number of explicit waters", "about": "These values are gathered from the members' own records, and the series may have further members that aren't given here. A pair of members is compared in the methods that have both. The methods disagree on it if two put it in opposite orders, each by more than any stated margin, and it's otherwise too close to tell if one is within that margin. Signs are counted likewise. A percentage is null where the mean size is within the margin. Agreement between methods doesn't show that they're right.", "quantities": [{"quantity": "the free-energy barrier at 25 °C, in kJ/mol, as the largest rise from the separate reactants, their complex or an intermediate", "methods_and_checks": ["Each cluster is a free molecule, whose name gives the bond that breaks after a dash, or as atoms 1 and 2 of its SMILES, and one step's rate isn't a film's etch rate. The functionals' values are def2-TZVPD single points by PySCF 2.15.1, in SMD water unless another continuum is named, on B3LYP-D4's structures, which a learned potential proposed, and with B3LYP-D4's vibrations. Any CCSD(T) is Psi4 1.11's DLPNO, with MP2's correction to the basis limit and ωB97M-V's solvation. The separate reactants are the cluster alone, and the etchant with its waters, each at 1 mol/L but for water, which is pure. Every method's barrier is along the path whose top is the lowest found by ωB97M-V, though it may start from a minimum beside that path, and every method's highest free energy is on that same path, which needn't be the lowest by the other methods. These calculations missed their check against measurements. ωB97M-V's barriers are 13 kJ/mol (17%) off on average for molecules in water, and order 49 of 53 clearly different pairs rightly, but its differences are about as far off as the measured ones are large. Against films' etch rates it's 27 kJ/mol (30%) off for Si, Ge and their compounds, and 44 (54%) too low for metals' oxides. It orders only 24 of 35 clear pairs of films rightly, and wrongly makes nitride faster than silica in dilute HF, and Ge slower than Si in H₂O₂.", {"for": ["no further water molecules", "1 further water molecule"], "about": "The continuum alone hydrates a small ion too weakly, so with few waters the separate reactants lie too high, by tens of kJ/mol where there are none, and the levels above them are too low. The barrier can still be much higher, with so little water to carry a proton or hydrate the group that leaves."}, "In our oxidations by peroxides, ωB97M-V is on average 14 kJ/mol (about 12% of the barrier) above CCSD(T) at 100 highest saddles whose O–O is over 1.7 Å, by up to 49, but on average level with it at 292 shorter ones. So a barrier with a long O–O is probably too high, and its choice between two mechanisms with unlike O–O lengths is unreliable.", "The products' complex is the lowest oxidised form that was found, which may lie further steps beyond the last saddle."], "members": [{"member": "no further water molecules", "note": "Oxidation in one step.", "ωB97M-V": 88.8, "PBE0-D3(BJ)": 73.4, "r²SCAN-D4": 44.7, "LC-ωPBE-D3(BJ)": 114.8, "ωB97M-V in C-PCM": 55.2}, {"member": "1 further water molecule", "note": "Oxidation in one step.", "ωB97M-V": 112.8, "PBE0-D3(BJ)": 98.6, "r²SCAN-D4": 70.7, "LC-ωPBE-D3(BJ)": 140.8, "ωB97M-V in C-PCM": 93.8}, {"member": "2 further water molecules", "note": "Oxidation in one step.", "ωB97M-V": 121.8, "PBE0-D3(BJ)": 109.8, "r²SCAN-D4": 78.3, "LC-ωPBE-D3(BJ)": 151.5, "ωB97M-V in C-PCM": 110.7}, {"member": "3 further water molecules", "note": "Oxidation in one step.", "ωB97M-V": 134.1, "PBE0-D3(BJ)": 122.6, "r²SCAN-D4": 92.2, "LC-ωPBE-D3(BJ)": 164.1, "CCSD(T)": 128.3, "ωB97M-V in C-PCM": 126.3}, {"member": "4 further water molecules", "note": "Oxidation in one step.", "ωB97M-V": 142.3, "PBE0-D3(BJ)": 126.8, "r²SCAN-D4": 97.0, "LC-ωPBE-D3(BJ)": 172.4, "ωB97M-V in C-PCM": 129.0}, {"member": "6 further water molecules", "note": "Oxidation in one step.", "ωB97M-V": 136.0, "PBE0-D3(BJ)": 122.2, "r²SCAN-D4": 93.3, "LC-ωPBE-D3(BJ)": 165.8, "ωB97M-V in C-PCM": 126.4}], "agreement": {"margin": 4.0, "all methods": {"on_each_member's_sign": {"agree": 6, "disagree": 0}, "on_each_pair's_order": {"agree": 12, "disagree": 0, "too_close_to_tell": 3}}, "PBE0-D3(BJ) against ωB97M-V": {"on_each_member's_sign": {"agree": 6, "disagree": 0}, "on_each_pair's_order": {"agree": 14, "disagree": 0, "too_close_to_tell": 1}, "mean_difference": -13.7, "mean_absolute_difference_as_percent_of_the_mean_size": 11.2, "mean_absolute_difference_in_changes_between_members_as_percent_of_their_mean_size": 8.8}, "r²SCAN-D4 against ωB97M-V": {"on_each_member's_sign": {"agree": 6, "disagree": 0}, "on_each_pair's_order": {"agree": 13, "disagree": 0, "too_close_to_tell": 2}, "mean_difference": -43.3, "mean_absolute_difference_as_percent_of_the_mean_size": 35.3, "mean_absolute_difference_in_changes_between_members_as_percent_of_their_mean_size": 6.8}, "LC-ωPBE-D3(BJ) against ωB97M-V": {"on_each_member's_sign": {"agree": 6, "disagree": 0}, "on_each_pair's_order": {"agree": 14, "disagree": 0, "too_close_to_tell": 1}, "mean_difference": 28.9, "mean_absolute_difference_as_percent_of_the_mean_size": 23.6, "mean_absolute_difference_in_changes_between_members_as_percent_of_their_mean_size": 7.6}, "ωB97M-V in C-PCM against ωB97M-V": {"on_each_member's_sign": {"agree": 6, "disagree": 0}, "on_each_pair's_order": {"agree": 12, "disagree": 0, "too_close_to_tell": 3}, "mean_difference": -15.7, "mean_absolute_difference_as_percent_of_the_mean_size": 12.8, "mean_absolute_difference_in_changes_between_members_as_percent_of_their_mean_size": 45.6}}}, {"quantity": "the path's highest free energy above the separate reactants at 25 °C, in kJ/mol", "methods_and_checks": ["Each cluster is a free molecule, whose name gives the bond that breaks after a dash, or as atoms 1 and 2 of its SMILES, and one step's rate isn't a film's etch rate. The functionals' values are def2-TZVPD single points by PySCF 2.15.1, in SMD water unless another continuum is named, on B3LYP-D4's structures, which a learned potential proposed, and with B3LYP-D4's vibrations. Any CCSD(T) is Psi4 1.11's DLPNO, with MP2's correction to the basis limit and ωB97M-V's solvation. The separate reactants are the cluster alone, and the etchant with its waters, each at 1 mol/L but for water, which is pure. Every method's barrier is along the path whose top is the lowest found by ωB97M-V, though it may start from a minimum beside that path, and every method's highest free energy is on that same path, which needn't be the lowest by the other methods. These calculations missed their check against measurements. ωB97M-V's barriers are 13 kJ/mol (17%) off on average for molecules in water, and order 49 of 53 clearly different pairs rightly, but its differences are about as far off as the measured ones are large. Against films' etch rates it's 27 kJ/mol (30%) off for Si, Ge and their compounds, and 44 (54%) too low for metals' oxides. It orders only 24 of 35 clear pairs of films rightly, and wrongly makes nitride faster than silica in dilute HF, and Ge slower than Si in H₂O₂.", {"for": ["no further water molecules", "1 further water molecule"], "about": "The continuum alone hydrates a small ion too weakly, so with few waters the separate reactants lie too high, by tens of kJ/mol where there are none, and the levels above them are too low. The barrier can still be much higher, with so little water to carry a proton or hydrate the group that leaves."}, "In our oxidations by peroxides, ωB97M-V is on average 14 kJ/mol (about 12% of the barrier) above CCSD(T) at 100 highest saddles whose O–O is over 1.7 Å, by up to 49, but on average level with it at 292 shorter ones. So a barrier with a long O–O is probably too high, and its choice between two mechanisms with unlike O–O lengths is unreliable.", "The products' complex is the lowest oxidised form that was found, which may lie further steps beyond the last saddle."], "members": [{"member": "no further water molecules", "ωB97M-V": 88.8, "PBE0-D3(BJ)": 73.4, "r²SCAN-D4": 44.7, "LC-ωPBE-D3(BJ)": 114.8, "ωB97M-V in C-PCM": 55.2}, {"member": "1 further water molecule", "ωB97M-V": 112.8, "PBE0-D3(BJ)": 98.6, "r²SCAN-D4": 70.7, "LC-ωPBE-D3(BJ)": 140.8, "ωB97M-V in C-PCM": 93.8}, {"member": "2 further water molecules", "ωB97M-V": 121.8, "PBE0-D3(BJ)": 109.8, "r²SCAN-D4": 78.3, "LC-ωPBE-D3(BJ)": 151.5, "ωB97M-V in C-PCM": 110.7}, {"member": "3 further water molecules", "ωB97M-V": 134.1, "PBE0-D3(BJ)": 122.6, "r²SCAN-D4": 92.2, "LC-ωPBE-D3(BJ)": 164.1, "CCSD(T)": 128.3, "ωB97M-V in C-PCM": 126.3}, {"member": "4 further water molecules", "ωB97M-V": 142.3, "PBE0-D3(BJ)": 126.8, "r²SCAN-D4": 97.0, "LC-ωPBE-D3(BJ)": 172.4, "ωB97M-V in C-PCM": 129.0}, {"member": "6 further water molecules", "ωB97M-V": 136.0, "PBE0-D3(BJ)": 122.2, "r²SCAN-D4": 93.3, "LC-ωPBE-D3(BJ)": 165.8, "ωB97M-V in C-PCM": 126.4}], "agreement": {"margin": 4.0, "all methods": {"on_each_member's_sign": {"agree": 6, "disagree": 0}, "on_each_pair's_order": {"agree": 12, "disagree": 0, "too_close_to_tell": 3}}, "PBE0-D3(BJ) against ωB97M-V": {"on_each_member's_sign": {"agree": 6, "disagree": 0}, "on_each_pair's_order": {"agree": 14, "disagree": 0, "too_close_to_tell": 1}, "mean_difference": -13.7, "mean_absolute_difference_as_percent_of_the_mean_size": 11.2, "mean_absolute_difference_in_changes_between_members_as_percent_of_their_mean_size": 8.8}, "r²SCAN-D4 against ωB97M-V": {"on_each_member's_sign": {"agree": 6, "disagree": 0}, "on_each_pair's_order": {"agree": 13, "disagree": 0, "too_close_to_tell": 2}, "mean_difference": -43.3, "mean_absolute_difference_as_percent_of_the_mean_size": 35.3, "mean_absolute_difference_in_changes_between_members_as_percent_of_their_mean_size": 6.8}, "LC-ωPBE-D3(BJ) against ωB97M-V": {"on_each_member's_sign": {"agree": 6, "disagree": 0}, "on_each_pair's_order": {"agree": 14, "disagree": 0, "too_close_to_tell": 1}, "mean_difference": 28.9, "mean_absolute_difference_as_percent_of_the_mean_size": 23.6, "mean_absolute_difference_in_changes_between_members_as_percent_of_their_mean_size": 7.6}, "ωB97M-V in C-PCM against ωB97M-V": {"on_each_member's_sign": {"agree": 6, "disagree": 0}, "on_each_pair's_order": {"agree": 12, "disagree": 0, "too_close_to_tell": 3}, "mean_difference": -15.7, "mean_absolute_difference_as_percent_of_the_mean_size": 12.8, "mean_absolute_difference_in_changes_between_members_as_percent_of_their_mean_size": 45.6}}}]}